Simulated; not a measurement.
{"reaction": "CH3C(O)OH + Si(OCH3)(OSiH3)3 → Si(OH)(OSiH3)3 + CH3OC(CH3)O", "site": "Si(OCH3)(OSiH3)3 stands for a methoxy group. The surface is silica.", "what": "Exchange. It breaks H–O and C–O, and makes H–O and C–O.", "about": "In area-selective deposition, unwanted growth often starts at a few sites or flaws of the surface that should stay bare. This is one first reaction at such a site, of a precursor, a fragment of one, an inhibitor, a co-reactant or a by-product. The second reactant is a small molecule that stands for one site of a surface, and its other groups only cap the bonds that would go on into the solid. It's free in the gas, so it lacks the solid's stiffness, crowding and neighbouring sites, and a cap that bends round and binds can set a value or a trend. Each molecule is taken as a monomer, though some dimerise, as many of Al's do. The entropies and rates are those of two free molecules, so they don't give a chance of sticking to a surface. The reaction was listed by rule, so the same pair may react faster in another way, and its molecules may never have been made. A complex may be held by a cap, and needn't be the lowest. Formulas show which atoms were joined at the start, and no multiple bonds.", "method": {"program": "PySCF 2.15.1, in Gaussian basis sets with density fitting. Elements beyond Kr have scalar-relativistic core potentials, and lighter ones no relativity.", "search": "The learned potential OrbMol-v2 searched each molecule's shapes, conformers and spins. It sought the path from random guesses with the bonds half made, and by drawing the free molecules together, and followed each saddle down on both sides. Isomers of one complex are taken to interconvert freely.", "structures": "The lowest few forms of each molecule and the lowest path's saddles were relaxed in ωB97X-D3(BJ), in def2-TZVP with def2-SVP on C and H. So were that path's intermediates, and the reactants' complex and the deepest one where the potential binds them by over 34 kJ/mol, in one whole spin. That functional also gave the harmonic vibrations (by finite differences), the dipoles, the Mayer bond orders and the Hirshfeld charges, whose free atoms are spherical, spin-restricted Hartree–Fock ones.", "energies": "Single points on those structures in def2-TZVPD, with no counterpoise correction. ωB97M-V is the main method, and each molecule has the spin that is lowest in it. Open shells are unrestricted, and so is a singlet saddle, pair's complex or molecule with a partly filled d shell, where ωB97X-D3(BJ) finds that lower. Those states were tested for stability only in that functional, from which the others start. The d⁰ molecules of Cr, Ru and Os were tested too, unless a doubt says otherwise, but are taken as open shells only where all four functionals prefer that by 8 kJ/mol or more, since exact exchange favours it. Other singlet molecules are restricted and untested. r²SCAN has no exact exchange, and usually puts barriers too low. Spin–orbit coupling is left out, but for the levels of free O, OH and halogen atoms, which are from separate first-order PBE0 runs in our DFT code.", "CCSD(T)": "On restricted Hartree–Fock orbitals with a frozen core, in def2-TZVPP, plus MP2's change on going to def2-QZVPP. It isn't extrapolated to a complete basis. Transition metals' outer s and p shells, and the d shells of Ga to Br and In to I, are correlated in these valence bases with no counterpoise correction, which overbinds their saddles and complexes (by up to 26 kJ/mol, or 39%, in a few tests in MP2).", "thermal_terms": "Ideal gases at 1 bar, of rigid rotors with unscaled harmonic vibrations, each in one conformer. The entropy of modes under about 100 cm⁻¹ is damped by Grimme's formula. All the methods share these terms.", "rates": "Transition-state theory from the free reactants over each saddle, with Eckart's tunnelling. That is in series with their meeting, as hard spheres 5 Å across, and with the products' parting, by detailed balance with such a meeting (or for a single product, with its falling apart at kT/h). They're forward rates, in the limit of high pressure, with any complex in a steady state. An error of 10 kJ/mol changes one eightfold at 300 °C. The shared entropies' error can be tenfold too, and isn't in the spread."}, "known_errors": ["Against measurements on small molecules, ωB97M-V missed three of our five marks. Its reaction enthalpies are off by 7 kJ/mol on average (8%) in 27 cases with no transition metal, which passed, and by 20 (24%) in 14 with one, which missed. Its 16 rates of abstraction are off threefold on average, which passed. Its 12 other rates are off twentyfold, and their changes between like cases by 106%, which missed. The worst are its only two of transition metals: Ti(NMe2)4 with NH3 is ten million times too slow, for no known reason, and Fe(CO)4 with H2, which changes spin, 20,000 times too fast. Its 20 activation energies are off by 7 kJ/mol (42%), which missed. In that order CCSD(T), which lacks that Ti case, is off by 6%, 16%, elevenfold, eightfold and 21%. Four more cases have no calculated rate. Nearly all the rates are of silanes and germanes, and none is of Mo, W, Ru, Rh or Ir, nor of an exchange between centres, a silylation, an addition to an oxo or a transfer of O.", "In 47 random cases with a rate, most of them small, a separate search from other random starts gave one over ten times higher in 1 (2%), by 300,000 times, and over ten times lower in 2.", "DFT refines only the potential's lowest saddle for a stage, unless that fails. ", "No site's model was checked against a measurement on a surface. So a small difference between two sites may be chance."], "molecules": {"CH3C(O)OH": {"spin": "singlet", "reacting_bonds": ["H–O 0.97 Å, order 0.95"], "dipole_D": 1.77, "symmetry_number": 1}, "Si(OCH3)(OSiH3)3": {"spin": "singlet", "reacting_bonds": ["C–O 1.42 Å, order 0.87"], "charges_e": ["C -0.02"], "dipole_D": 1.13, "symmetry_number": 1}, "Si(OH)(OSiH3)3": {"spin": "singlet", "reacting_bonds": ["H–O 0.96 Å, order 0.93"], "dipole_D": 0.85, "symmetry_number": 1}, "CH3OC(CH3)O": {"spin": "singlet", "reacting_bonds": ["C–O 1.43 Å, order 0.89"], "charges_e": ["C -0.03"], "dipole_D": 1.9, "symmetry_number": 1}}, "reaction_enthalpy_at_298_K_kJ_mol": {"ωB97M-V": -10.7, "PW6B95-D3(BJ)": -10.9, "PBE0-D3(BJ)": -9.8, "r²SCAN-D4": -12.3, "CCSD(T)": -13.5, "range": "3.7 kJ/mol, 32% of their mean size", "signs": "agree"}, "of_which_zero_point_kJ_mol": -1.3, "reaction_entropy_at_298_K_J_mol_K": 0.5, "ωB97M-V_reaction_free_energy_at_1_bar_kJ_mol": {"100 °C": -11.4, "200 °C": -12.2, "300 °C": -13.2, "400 °C": -14.4}, "paths": [{"whole_spin": "singlet", "tries": 224, "path": "The lowest found. A lower one may exist.", "stages": [{"saddle_between": "the reactants' complex and the products' complex, by descents on the potential, whose saddle is like this one", "imaginary_mode_cm-1": "670i", "enthalpy_over_the_free_reactants_at_298_K_kJ_mol": {"ωB97M-V": 238.4, "PW6B95-D3(BJ)": 235.4, "PBE0-D3(BJ)": 237.6, "r²SCAN-D4": 209.7, "range": "28.7 kJ/mol, 12% of their mean size", "signs": "agree"}, "of_which_zero_point_kJ_mol": -3.4, "entropy_at_298_K_J_mol_K": -216.2, "parting": ["H–O 1.42 Å, order 0.32", "C–O 2.10 Å, order 0.31"], "forming": ["H–O 1.06 Å, order 0.70", "C–O 2.11 Å, order 0.34"], "charge_on_the_first_reactants_atoms_e": -0.1, "structure_Å": "C 0.00 0.00 0.00; H 0.85 0.01 -0.70; H 0.19 -0.67 0.85; H -0.89 -0.38 -0.53; C -0.31 1.40 0.48; O -1.07 1.50 1.50; O 0.15 2.39 -0.14; H -0.71 3.42 0.29; C -1.09 3.25 2.67; H 0.00 3.26 2.61; H -1.56 4.23 2.78; H -1.56 2.45 3.24; O -1.51 3.96 0.74; Si -2.99 3.50 0.17; O -3.83 2.72 1.32; Si -4.10 1.16 1.76; H -3.47 0.90 3.07; H -3.61 0.20 0.74; H -5.57 0.99 1.91; O -2.83 2.54 -1.12; Si -2.05 2.56 -2.57; H -3.06 2.65 -3.65; H -1.28 1.31 -2.72; H -1.15 3.74 -2.65; O -3.79 4.86 -0.21; Si -3.41 6.45 -0.11; H -3.05 6.80 1.29; H -4.61 7.23 -0.52; H -2.28 6.78 -1.01"}], "lowest_complexes_found": [{"what": "the products' complex", "enthalpy_over_the_free_reactants_at_298_K_kJ_mol": {"ωB97M-V": -51.3, "PW6B95-D3(BJ)": -52.0, "PBE0-D3(BJ)": -47.6, "r²SCAN-D4": -52.3, "range": "4.7 kJ/mol, 9% of their mean size", "signs": "agree"}, "entropy_at_298_K_J_mol_K": -192.4, "parting": ["H–O 2.02 Å, order 0.04", "C–O 3.64 Å, order 0.00"], "forming": ["H–O 0.97 Å, order 0.91", "C–O 1.44 Å, order 0.88"], "charge_on_the_first_reactants_atoms_e": 0.13}, {"what": "the reactants' complex", "enthalpy_over_the_free_reactants_at_298_K_kJ_mol": {"ωB97M-V": -46.3, "PW6B95-D3(BJ)": -44.5, "PBE0-D3(BJ)": -44.0, "r²SCAN-D4": -45.7, "range": "2.3 kJ/mol, 5% of their mean size", "signs": "agree"}, "entropy_at_298_K_J_mol_K": -192.9, "parting": ["H–O 0.99 Å, order 0.92", "C–O 1.43 Å, order 0.86"], "forming": ["H–O 1.71 Å, order 0.08", "C–O 3.61 Å, order 0.00"], "charge_on_the_first_reactants_atoms_e": 0.03}]}], "rates": {"°C": [100, 200, 300, 400], "log10_rate_constant_cm3_per_molecule_and_s": {"ωB97M-V": [-50.9, -43.6, -38.8, -35.3], "PW6B95-D3(BJ)": [-50.4, -43.2, -38.5, -35.1], "PBE0-D3(BJ)": [-50.8, -43.5, -38.7, -35.3], "r²SCAN-D4": [-46.9, -40.4, -36.1, -33.1], "range": [4.0, 3.2, 2.7, 2.2]}, "ωB97M-V_log10_chance_per_collision": [-41.4, -34.1, -29.4, -26.0], "ωB97M-V_limited_at_300_°C_by": "a saddle", "ωB97M-V_tunnelling_factor_at_the_highest_saddle": [1.3, 1.2, 1.1, 1.1]}, "run_times": ["search over shapes, conformers and spins, with the learned potential OrbMol-v2, 4 runs (8 to 21 atoms): 22 to 102 s each on 4 vCPUs (AMD EPYC).", "ωB97X-D3(BJ) relaxations and vibrations, and single points in four functionals, in PySCF, 2 runs (8 to 11 atoms): 142 to 265 s each on 4 vCPUs (AMD EPYC).", "ωB97X-D3(BJ) relaxations and vibrations, and single points in four functionals, in PySCF, 2 runs (18 to 21 atoms): 841 to 1,387 s each on 16 vCPUs (AMD EPYC).", "search for a reaction's path, with the learned potential OrbMol-v2, 2 runs (29 atoms): 871 to 1,030 s each on 16 vCPUs (Intel Xeon).", "ωB97X-D3(BJ) saddle search and vibrations, and single points in four functionals, in PySCF (29 atoms): 1,777 s on 32 vCPUs (AMD EPYC).", "ωB97X-D3(BJ) relaxation of a complex, its vibrations, and single points in four functionals, in PySCF, 2 runs (29 atoms): 3,132 to 3,444 s each on 32 vCPUs (AMD EPYC, Intel Xeon).", "CCSD(T) in a triple-zeta basis, and MP2 in that and a quadruple-zeta one, in PySCF, 2 runs (8 to 11 atoms): 94 to 258 s each on 8 vCPUs (AMD EPYC, Intel Xeon).", "CCSD(T) in a triple-zeta basis, and MP2 in that and a quadruple-zeta one, in PySCF, 2 runs (18 to 21 atoms): 2,773 to 4,379 s each on 32 vCPUs (AMD EPYC, Intel Xeon)."]}